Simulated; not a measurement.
{"property": "wetting of a surface by a metal: the energies of its first pseudomorphic layers", "metal": "Pd", "substrate": "Al(110)", "series": ["Whole layers on Al(110), by the metal", "Whole layers of Pd, by the substrate"], "slab": "The slab was cut from the bulk crystal, and its lowest 3 atoms are held. Its cell has 11 atoms.", "method": "Plane-wave PAW DFT, with a dipole correction, a 17×12 k-mesh shifted off Γ and 0.15 eV of Gaussian smearing, from which the energies are extrapolated to none. r²SCAN+rVV10 (cutoff 450 eV) chose the structures. PBEsol (420 eV), rev-vdW-DF2 (420 eV) and RPBE (420 eV) relaxed those again wherever they give a value, with no wider search. Each of these has its own lattice constant. In the DFT code each final energy had a search for lower electronic states with collinear spins, which doesn't try every magnetic order. There is no spin–orbit, zero-point or thermal term, and no vibrations were calculated. The free atom is in each method's lowest state, which needn't be the real atom's.", "search": "Each layer has one atom in the face's smallest cell. It was relaxed from each deep hollow of the best stack so far. The stacks of two and three were also built whole on the clean slab, with each layer in either of its two deepest places, and relaxed. Each method then relaxed the best again from a shifted start with no symmetry, while the other places may be saddles. The buried layer began as the first, with its atom and the substrate's top one swapped. The face's smallest cell allows nothing with a longer period, such as a slightly denser or looser layer, a dislocation, a ripple, or an alloy or antiferromagnetic order within a layer, any of which could lie lower. The clean face is unreconstructed too, which favours wetting where the real one reconstructs.", "definitions": "A layer's energy is the best stack's with it less the best without it, for each atom, over the unstrained bulk metal. If the first is negative, a whole layer is lower than large islands on this bare surface, so the metal wets it in equilibrium. If it's positive, this pseudomorphic layer alone doesn't wet.", "known_errors": "This method missed our own mark against measurements. In r²SCAN+rVV10 the first layer's sign gave the observed growth in 29 of 35 pairs, and wrongly said 'wets' in 1 and 'does not wet' in 5, while guessing that metals alone are wetted gets 29. Most of the latter misses are cobalt's. Real growth needn't be in equilibrium, and no nitride or carbide was among those pairs. On twelve of their own faces, metals' layers, which should be zero, were within 0.04 eV of it (about 1% of their cohesive energies). The smallest cell can hold a layer that isn't stable. ", "doubts": ["Bulk Pd is magnetic in r²SCAN+rVV10 and RPBE, which the real metal isn't.", "Some of these results are doubtful; see the notes after them."], "layers'_energies_over_the_bulk_metal_eV": {"layer 1": {"r²SCAN+rVV10": -1.28, "PBEsol": -1.37, "rev-vdW-DF2": -1.3, "RPBE": -1.43}, "layer 2": {"r²SCAN+rVV10": 0.06, "PBEsol": 0.11, "rev-vdW-DF2": 0.08, "RPBE": -0.05}, "layer 3": {"r²SCAN+rVV10": 0.1, "PBEsol": 0.07, "rev-vdW-DF2": 0.06, "RPBE": 0.06}}, "agreement_on_the_sign": {"layer 1": "all 4 methods agree", "layer 2": "the methods disagree", "layer 3": "all 4 methods agree"}, "first_layer's_change_of_the_surface_energy_J_per_m2": {"r²SCAN+rVV10": -1.83, "PBEsol": -1.92, "rev-vdW-DF2": -1.8, "RPBE": -1.96}, "first_layer's_binding_against_free_atoms_eV": {"r²SCAN+rVV10": 5.72, "PBEsol": 5.81, "rev-vdW-DF2": 5.33, "RPBE": 4.52}, "first_layer_buried_under_the_substrate's_top_layer_over_lying_on_it_eV": {"r²SCAN+rVV10": -0.1, "PBEsol": -0.04, "rev-vdW-DF2": -0.05, "RPBE": 0.06}, "free_atom's_unpaired_electrons": {"r²SCAN+rVV10": 0.0, "PBEsol": 0.0, "rev-vdW-DF2": 0.0, "RPBE": 0.0}, "bulk_metal_cohesive_energy_eV": {"r²SCAN+rVV10": 4.44, "PBEsol": 4.44, "rev-vdW-DF2": 4.02, "RPBE": 3.09}, "in_r²SCAN+rVV10": {"surface_cell_ang": [[2.821, 0.0], [0.0, 3.99]], "bulk_metal": "fcc, with a = 3.890 Å", "principal_strains_of_the_layers_percent": {"against its own fcc (110)": [2.5, 2.5]}, "clean_slab": {"work_function_eV": 4.1}, "with 1 layer": {"neighbours_beneath_from_the_first_layer_up": ["1 Al at 2.41 Å and 4 Al at 2.55 Å, and straight above Al at a depth of 2.41 Å"], "Hirshfeld_moments_from_the_first_layer_up_muB": [0.0], "top_layer's_d_band_centre_within_-10_to_8_eV_of_the_Fermi_level_eV": -3.19, "work_function_eV": 4.58, "atoms_ang": ["Al 0.000 0.000 2.000", "Al 1.410 1.995 3.410", "Al 0.000 0.000 4.821", "Al 1.410 1.995 6.221", "Al 0.000 0.000 7.644", "Al 1.410 1.995 9.066", "Al 0.000 0.000 10.492", "Al 1.410 1.995 11.876", "Al 0.000 0.000 13.338", "Al 1.410 1.995 14.645", "Al 0.000 0.000 16.336", "Pd 1.410 1.995 17.060"]}, "with 2 layers": {"neighbours_beneath_from_the_first_layer_up": ["1 Al at 2.46 Å and 4 Al at 2.61 Å, and straight above Al at a depth of 2.46 Å", "1 Al at 2.37 Å, and straight above Al at a depth of 2.37 Å"], "Hirshfeld_moments_from_the_first_layer_up_muB": [0.0, 0.0], "top_layer's_d_band_centre_within_-10_to_8_eV_of_the_Fermi_level_eV": -1.85, "work_function_eV": 4.5, "atoms_ang": ["Al 0.000 0.000 2.000", "Al 1.410 1.995 3.410", "Al 0.000 0.000 4.821", "Al 1.406 1.995 6.222", "Al -0.007 0.000 7.642", "Al 1.401 1.995 9.070", "Al -0.011 0.000 10.488", "Al 1.397 1.995 11.879", "Al -0.014 0.001 13.322", "Al 1.397 1.996 14.669", "Al -0.013 0.001 16.218", "Pd 1.398 1.996 17.134", "Pd 2.810 3.990 18.591"]}, "with 3 layers": {"neighbours_beneath_from_the_first_layer_up": ["1 Al at 2.47 Å, 3 Al at 2.60 Å and 1 Al at 2.61 Å, and straight above Al at a depth of 2.47 Å", "1 Al at 2.44 Å, and straight above Al at a depth of 2.44 Å", "4 Pd at 2.72 Å and 1 Pd at 2.73 Å, and straight above Pd at a depth of 2.73 Å"], "top_layer's_other_places_over_this_one_eV": {"4 Pd at 2.62 Å and 2 Pd at 3.02 Å": 0.25}, "Hirshfeld_moments_from_the_first_layer_up_muB": [0.0, 0.0, 0.0], "top_layer's_d_band_centre_within_-10_to_8_eV_of_the_Fermi_level_eV": -1.55, "work_function_eV": 4.8, "atoms_ang": ["Al 0.000 0.000 2.000", "Al 1.410 1.995 3.410", "Al 0.000 0.000 4.821", "Al 1.411 1.995 6.220", "Al 0.001 0.000 7.640", "Al 1.412 1.994 9.062", "Al 0.002 0.000 10.480", "Al 1.413 1.994 11.868", "Al 0.004 0.000 13.315", "Al 1.415 1.994 14.656", "Al 0.005 -0.001 16.221", "Pd 1.415 1.994 17.124", "Pd 2.826 3.989 18.665", "Pd 4.237 5.983 19.855"]}, "with the buried layer": {"top_atoms_ang": ["Al 0.000 0.000 13.260", "Al 1.410 1.995 14.652", "Pd 0.000 0.000 15.903", "Al 1.410 1.995 17.292"]}}, "notes_on_the_results": {"doubts": ["Under the stack of 1 an atom of the substrate moved by 0.4 Å in rev-vdW-DF2, so the energy there includes a change of the substrate itself."]}, "run_times": ["r²SCAN+rVV10 relaxation of a bulk metal in the DFT code, 2 runs (1 atoms): 7 to 9 s each on 8 vCPUs (AMD EPYC).", "r²SCAN+rVV10 relaxation of a clean slab (11 atoms): 31 s on 16 vCPUs (AMD EPYC).", "r²SCAN+rVV10 relaxation of whole layers, with the search for lower states, in the DFT code, 20 runs (12 to 14 atoms): 91 to 632 s each on 8 vCPUs (AMD EPYC, AMD EPYC 9755, Intel Xeon).", "r²SCAN+rVV10 relaxation of whole layers from a shifted start, with no symmetry, in the DFT code, 5 runs (12 to 14 atoms): 33 to 96 s each on 8 vCPUs (AMD EPYC).", "PBEsol relaxation of a bulk metal in the DFT code, 2 runs (1 atoms): 5 to 7 s each on 8 vCPUs (AMD EPYC).", "PBEsol relaxation of a clean slab (11 atoms): 8 s on 16 vCPUs (AMD EPYC).", "PBEsol relaxation of whole layers, with the search for lower states, in the DFT code, 4 runs (12 to 14 atoms): 46 to 100 s each on 8 vCPUs (AMD EPYC).", "PBEsol relaxation of whole layers from a shifted start, with no symmetry, in the DFT code, 4 runs (12 to 14 atoms): 31 to 60 s each on 8 vCPUs (AMD EPYC).", "rev-vdW-DF2 relaxation of a bulk metal in the DFT code, 2 runs (1 atoms): 6 to 9 s each on 8 vCPUs (AMD EPYC).", "rev-vdW-DF2 relaxation of a clean slab (11 atoms): 10 s on 16 vCPUs (AMD EPYC).", "rev-vdW-DF2 relaxation of whole layers, with the search for lower states, in the DFT code, 4 runs (12 to 14 atoms): 67 to 110 s each on 8 vCPUs (AMD EPYC).", "rev-vdW-DF2 relaxation of whole layers from a shifted start, with no symmetry, in the DFT code, 4 runs (12 to 14 atoms): 34 to 56 s each on 8 vCPUs (AMD EPYC).", "RPBE relaxation of a bulk metal in the DFT code, 2 runs (1 atoms): 6 to 12 s each on 8 vCPUs (AMD EPYC).", "RPBE relaxation of a clean slab (11 atoms): 8 s on 16 vCPUs (AMD EPYC).", "RPBE relaxation of whole layers, with the search for lower states, in the DFT code, 4 runs (12 to 14 atoms): 56 to 124 s each on 8 vCPUs (AMD EPYC, Intel Xeon).", "RPBE relaxation of whole layers from a shifted start, with no symmetry, in the DFT code, 4 runs (12 to 14 atoms): 34 to 58 s each on 8 vCPUs (AMD EPYC).", "r²SCAN+rVV10 single point of a clean slab, with the search for lower states, in the DFT code (11 atoms): 29 s on 16 vCPUs (AMD EPYC).", "r²SCAN+rVV10 states of a free atom in the DFT code (1 atoms): 108 s on 8 vCPUs (AMD EPYC).", "PBEsol single point of a clean slab, with the search for lower states, in the DFT code (11 atoms): 23 s on 16 vCPUs (AMD EPYC).", "PBEsol states of a free atom in the DFT code (1 atoms): 14 s on 8 vCPUs (AMD EPYC).", "rev-vdW-DF2 single point of a clean slab, with the search for lower states, in the DFT code (11 atoms): 26 s on 16 vCPUs (AMD EPYC).", "rev-vdW-DF2 states of a free atom in the DFT code (1 atoms): 28 s on 8 vCPUs (AMD EPYC).", "RPBE single point of a clean slab, with the search for lower states, in the DFT code (11 atoms): 24 s on 16 vCPUs (AMD EPYC).", "RPBE states of a free atom in the DFT code (1 atoms): 18 s on 8 vCPUs (AMD EPYC)."]}